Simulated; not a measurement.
{"material": "I4/mcm Hf₂Si(101) on P-3m1 SrMg₂Sb₂(0001)", "family": "metals on semiconductors and insulators", "design": {"substrate": "SrMg2Sb2", "film": "Hf2Si", "fit": 1}, "method": "One abrupt interface between two stoichiometric slabs in vacuum, at 0 K, with the film strained to the substrate. Indices are on the axes of each space group's standard setting. Each crystal was relaxed beforehand in r²SCAN+rVV10 in VASP. The learned potential PET-MAD ranked its faces and endings, and with D3 chose the arrangement, and but for magnetic metals and some other magnets set the film's thinning and inner displacements and each slab's far face, which DFT holds as they are. r²SCAN+rVV10 in our DFT code (PAW, 480 eV, dipole correction) relaxed up to 6 Å on each side of the interface, and the same atoms of each slab alone, for up to three pairs of endings. The values are those of the pair with the highest work of separation less the cost of its two cuts, which is the potential's less what the bare slabs gain in DFT. Band edges are those of the unstrained bulk crystals in HSE06, plus any spin–orbit shift from r²SCAN in VASP, lined up by the atoms' potentials in each slab's middle, and followed to the interface along any field there.", "check_against_measurements": {"summary": "The barriers were compared with published measurements on 249 pairs, whatever face was measured and with a pair's two barriers related by its measured gap, and were 0.45 eV off for electrons and 0.53 for holes (root mean square), with the largest misses on wide gaps. Their differences between two substrates under one metal beat predicting none, though for electrons only narrowly without the gaps of over 5 eV, but those between two metals on one substrate didn't: they were 0.44 eV off against 0.38, though 70% of those measured at 0.2 eV or more had the right sign. The works were compared with those of 62 pairs, mostly from liquid drops on ceramics or glass and then raised by 28% (the median by which the solid metals' calculated surface energies exceed their liquids' measured surface tensions), and were 0.76 J/m² too high on average, most of all on nitrides, SiC and diamond, and their differences were worse than predicting none (1.04 against 0.54 J/m²). The dipole is unchecked. Where two metals' barriers were calculated to differ by 0.65 eV or more, the measured difference was typically a third of that, so a ranking of metals is the calculation's, and may not hold in real contacts. The 25 electron barriers that were calculated at 0.6 eV or less, with 1.5 eV or more for holes, were 0.5 eV too low on average. About a fifth of the library was added after this comparison: most of its magnets, ordered alloys and semimetals, every crystal of over 24 atoms, and those with Pr, Nd or a noble gas. Eleven electron barriers with those metals, seven of them Cr's, were then 0.77 eV off, or 0.43 without Cr on BN, which was 2.2 eV too low. Three more were stopped unfinished.", "properties": {"electron barrier": {"bar": "missed, with an error in a change of substrate of 0.63 eV, against a bar of 0.40 and 1.31 for predicting no change", "least_change_taken_as_resolved": "0.65 eV"}, "hole barrier": {"bar": "missed, with an error in a change of substrate of 0.80 eV, against a bar of 0.40 and 1.71 for predicting no change", "least_change_taken_as_resolved": "0.8 eV"}}, "failed": {"a barrier's change between two metals on one substrate": "an error of 0.44 eV, against a bar of 0.40 and 0.38 for predicting no change", "work of separation": "an error in a change of 1.04 J/m², against a bar of 0.45 and 0.54 for predicting no change"}}, "known_limit": "Against measurements of liquid metals on crystals with a gap, this method's works of separation did worse than predicting no change. They are those of ideal, clean faces, and can be many times the measured ones, above all on diamond, SiC and nitrides.", "warnings": ["Nothing tests how far the two crystals would react in time, or whether this interface could be grown. Other faces, endings or oxygen contents can give very different values."], "caution": "Some of these results are doubtful; see the notes after them.", "substrate": {"formula": "SrMg2Sb2", "space_group": "P-3m1", "lattice_lengths_A": [4.714, 4.714, 7.824], "face": "(0001)", "cells_in_the_ending": 1, "outer_planes_before_relaxing": "Mg, Sb at 0.9 Å, Sr at 2.9 Å", "on_the_relaxed_bare_face": "each element's outermost atom lies at a depth of 0.0 Å for Mg, 0.6 Å for Sb and 2.7 Å for Sr", "hse06_gap_eV": 1.29, "r2scan_rvv10_gap_without_spin_orbit_coupling_eV": 1.3, "spin_orbit_coupling_included": true, "bare_ionisation_energy_eV": 4.08, "bare_electron_affinity_eV": 2.78}, "film": {"formula": "Hf2Si", "space_group": "I4/mcm", "lattice_lengths_A": [6.538, 6.538, 5.157], "face": "(101)", "cells_in_the_ending": 1, "outer_planes_before_relaxing": "Hf, Si at 0.4 Å, Hf at 0.8 Å, Hf at 2.0 Å", "on_the_relaxed_bare_face": "each element's outermost atom lies at a depth of 0.0 Å for Hf and 0.2 Å for Si", "note": "The lattice lengths are the unstrained crystal's, and the bare levels the strained film's.", "bare_work_function_eV": 3.5}, "fit": "5 cells of Hf₂Si(101) on 7 of SrMg₂Sb₂(0001), with [10-1] along [1-100], in 134.7 Å² and 195 atoms; the film is strained by +0.9% and −1.9% in the plane and +0.2% along its normal", "values": {"electron_barrier_eV": 0.5, "hole_barrier_eV": 0.79, "work_of_separation_J_per_m2": 1.75, "shortest_distance_across_A": 2.61, "interface_dipole_eV": 0.22}, "standard_errors": {}, "definitions": {"electron_barrier_eV": "The substrate's conduction edge less the Fermi level.", "hole_barrier_eV": "The Fermi level less the substrate's valence edge.", "work_of_separation_J_per_m2": "The energy to part the interface into two relaxed slabs, with the film still strained.", "shortest_distance_across_A": "The shortest distance between an atom of the substrate and one of the film.", "interface_dipole_eV": "How far joining raises the film's levels against the substrate's, from where a common vacuum level puts them."}, "search": ["the learned potential PET-MAD, with D3's dispersion, relaxed 32 placings, and has a work of separation of 1.90 J/m² for this one", "SrMg₂Sb₂ ends, before relaxing and in one cell of its face, in Mg, Sb at 0.9 Å, Sr at 2.9 Å", "Hf₂Si ends, before relaxing and in one cell of its face, in Hf, Si at 0.4 Å, Hf at 0.8 Å, Hf at 2.0 Å"], "other_endings": [], "bonding": "shortest distance across 2.61 Å (Si–Mg, the film's atom first); contacts within 1.17 times their covalent radii and 0.7 Å of both atoms' shortest: Si–Mg 4.5 per nm² at 2.61–2.92 Å, Hf–Sb 7.4 per nm² at 2.95–3.57 Å, Hf–Mg 17.8 per nm² at 2.97–3.32 Å", "structure": {"cell_A": [[0.0, 8.164, 0.0], [-16.498, -4.082, 0.0], [0.0, 0.0, 48.0]], "symbols": "Mg Sb Sr Sb Mg Mg Sb Sr Sb Mg Mg Sb Sr Sb Mg Mg Sb Sr Sb Mg Mg Sb Sr Sb Mg Mg Sb Sr Sb Mg Mg Sb Sr Sb Mg Mg Sb Sr Sb Mg Mg Sb Sr Sb Mg Mg Sb Sr Sb Mg Mg Sb Sr Sb Mg Mg Sb Sr Sb Mg Mg Sb Sr Sb Mg Mg Sb Sr Sb Mg Mg Sb Sr Sb Mg Mg Sb Sr Sb Mg Mg Sb Sr Sb Mg Mg Sb Sr Sb Mg Mg Sb Sr Sb Mg Mg Sb Sr Sb Mg Mg Sb Sr Sb Mg Hf Si Hf Hf Si Hf Hf Si Hf Hf Si Hf Hf Si Hf Hf Si Hf Hf Si Hf Hf Si Hf Hf Si Hf Hf Si Hf Hf Si Hf Hf Si Hf Hf Si Hf Hf Si Hf Hf Si Hf Hf Si Hf Hf Si Hf Hf Si Hf Hf Si Hf Hf Si Hf Hf Si Hf Hf Si Hf Hf Si Hf Hf Si Hf Hf Si Hf Hf Si Hf Hf Si Hf Hf Si Hf Hf Si Hf Hf Si Hf", "substrate_atoms": 105, "positions_from_the_learned_potential_A": [[-11.79, 1.36, 7.21], [-14.14, 2.72, 7.77], [-14.14, 0.0, 9.87], [-11.78, 1.36, 11.87], [-14.14, 2.72, 12.76], [-11.78, 1.36, 14.77], [-14.14, 2.72, 15.66], [-14.14, 0.0, 17.68], [-11.78, 1.36, 19.69], [-14.14, 2.72, 20.59], [-11.78, 1.36, 22.59], [-14.14, 2.72, 23.49], [-14.08, 0.04, 25.52], [-11.53, 1.55, 27.79], [-16.37, 3.61, 28.99], [-7.07, 1.36, 7.21], [-9.43, 2.72, 7.77], [-9.42, 0.0, 9.87], [-7.07, 1.36, 11.87], [-9.43, 2.72, 12.76], [-7.07, 1.36, 14.77], [-9.43, 2.72, 15.66], [-9.43, -0.0, 17.68], [-7.07, 1.36, 19.69], [-9.43, 2.72, 20.59], [-7.07, 1.36, 22.59], [-9.43, 2.72, 23.49], [-9.39, 0.08, 25.59], [-6.99, 1.42, 27.63], [-9.43, 3.24, 28.67], [-9.43, 5.45, 7.21], [-11.79, -1.36, 7.77], [-11.78, 4.08, 9.87], [-9.43, 5.44, 11.87], [-11.78, -1.36, 12.76], [-9.43, 5.44, 14.77], [-11.78, -1.36, 15.66], [-11.78, 4.08, 17.68], [-9.43, 5.44, 19.69], [-11.78, -1.36, 20.59], [-9.43, 5.44, 22.59], [-11.78, -1.36, 23.49], [-11.75, 4.17, 25.63], [-9.64, -2.35, 27.78], [-13.04, -0.66, 28.94], [-2.36, 1.36, 7.21], [-4.72, 2.72, 7.77], [-4.71, 0.0, 9.87], [-2.36, 1.36, 11.87], [-4.71, 2.72, 12.76], [-2.36, 1.36, 14.77], [-4.71, 2.72, 15.66], [-4.71, -0.0, 17.68], [-2.36, 1.36, 19.69], [-4.71, 2.72, 20.59], [-2.36, 1.36, 22.59], [-4.71, 2.72, 23.49], [-4.79, -0.02, 25.38], [-2.24, 1.21, 27.12], [-4.41, 2.6, 28.15], [-4.72, 5.45, 7.21], [-7.07, -1.36, 7.77], [-7.07, 4.08, 9.87], [-4.71, 5.44, 11.87], [-7.07, -1.36, 12.76], [-4.71, 5.44, 14.77], [-7.07, -1.36, 15.66], [-7.07, 4.08, 17.68], [-4.71, 5.44, 19.69], [-7.07, -1.36, 20.59], [-4.71, 5.44, 22.59], [-7.07, -1.36, 23.49], [-7.25, 4.1, 25.52], [-4.87, 5.29, 27.22], [-6.59, -1.1, 28.75], [-14.14, -2.72, 7.21], [-0.0, 2.72, 7.77], [-16.5, -4.08, 9.87], [-14.14, -2.72, 11.87], [-0.0, 2.72, 12.76], [-14.14, -2.72, 14.77], [-0.0, 2.72, 15.66], [0.0, 0.0, 17.68], [-14.14, -2.72, 19.69], [-0.0, 2.72, 20.59], [-14.14, -2.72, 22.59], [-0.0, 2.72, 23.49], [-16.39, 4.03, 25.33], [-14.14, -2.9, 27.71], [-0.06, 2.67, 28.12], [-0.0, 5.45, 7.21], [-2.36, 6.81, 7.77], [-2.35, 4.08, 9.87], [-0.0, 5.44, 11.87], [-2.36, 6.8, 12.76], [-0.0, 5.44, 14.77], [-2.36, 6.8, 15.66], [-2.36, 4.08, 17.68], [-0.0, 5.44, 19.69], [-2.36, 6.8, 20.59], [-0.0, 5.44, 22.59], [-2.36, 6.8, 23.49], [-2.37, 4.07, 25.34], [-0.09, 5.41, 27.4], [-2.71, 6.72, 28.08], [-16.42, 2.0, 40.79], [-1.05, 3.6, 40.65], [-16.44, -2.93, 40.08], [-2.03, -0.47, 38.93], [-1.0, 5.17, 38.49], [-2.04, 2.64, 38.15], [-16.45, -2.98, 36.86], [-0.99, 6.75, 36.49], [-3.25, 0.15, 36.09], [-2.03, 2.68, 34.86], [-0.98, 0.16, 34.47], [-2.04, 5.82, 34.1], [-3.24, 0.18, 32.83], [-0.98, 1.78, 32.43], [-16.43, 3.35, 32.06], [-2.0, 5.86, 30.93], [-0.99, 3.35, 30.53], [-2.24, 0.97, 30.1], [-6.52, 6.09, 40.79], [-7.65, 3.6, 40.65], [-6.54, 1.15, 40.08], [-8.63, -0.47, 38.93], [-7.6, 5.17, 38.49], [-8.64, 2.64, 38.15], [-6.55, 1.11, 36.86], [-7.59, -1.41, 36.49], [-9.85, 0.15, 36.09], [-8.63, 2.66, 34.84], [-7.59, 0.14, 34.45], [-8.64, 5.79, 34.07], [-9.86, 0.16, 32.79], [-7.61, 1.71, 32.4], [-6.59, -0.84, 31.99], [-8.68, 5.74, 30.69], [-7.52, 3.3, 30.5], [-8.68, 0.7, 30.05], [-3.22, 2.0, 40.79], [-4.35, -0.48, 40.65], [-3.24, 5.23, 40.08], [-5.33, 3.61, 38.93], [-4.3, 1.08, 38.49], [-5.34, 6.72, 38.15], [-3.25, 5.19, 36.86], [-4.29, 2.67, 36.49], [-6.55, 4.23, 36.09], [-5.34, 6.75, 34.85], [-4.28, 4.23, 34.46], [-5.35, 1.71, 34.08], [-6.54, 4.24, 32.85], [-4.28, 5.83, 32.44], [-3.28, 3.29, 32.04], [-5.42, 1.64, 30.8], [-4.24, -0.79, 30.41], [-5.26, 4.79, 30.14], [-13.12, -2.08, 40.79], [-14.25, 3.6, 40.65], [-13.14, 1.15, 40.08], [-15.23, -0.47, 38.93], [-14.2, -3.0, 38.49], [-15.24, 2.64, 38.15], [-13.15, 1.11, 36.86], [-14.19, -1.41, 36.49], [-16.45, 0.15, 36.09], [-15.22, 2.68, 34.86], [-14.18, 0.16, 34.47], [-15.22, -2.35, 34.08], [-16.44, 0.21, 32.86], [-14.17, 1.77, 32.44], [-13.16, -0.77, 32.05], [-15.23, -2.3, 30.76], [-14.15, 3.29, 30.45], [-15.36, 0.88, 30.13], [-9.82, 2.0, 40.79], [-10.95, -0.48, 40.65], [-9.84, 5.23, 40.08], [-11.93, 3.61, 38.93], [-10.9, 1.08, 38.49], [-11.94, -1.44, 38.15], [-9.85, 5.19, 36.86], [-10.89, 2.67, 36.49], [-13.15, 4.23, 36.09], [-11.93, -1.42, 34.84], [-10.89, 4.22, 34.45], [-11.92, 1.72, 34.07], [-13.13, 4.28, 32.77], [-10.89, -2.37, 32.37], [-9.87, 3.26, 32.0], [-11.97, 1.71, 30.71], [-10.91, -0.84, 30.49], [-11.87, 4.81, 29.95]], "relaxed_positions_A": [[-11.79, 1.36, 7.21], [-14.14, 2.72, 7.77], [-14.14, 0.0, 9.87], [-11.78, 1.36, 11.87], [-14.14, 2.72, 12.76], [-11.78, 1.36, 14.77], [-14.14, 2.72, 15.66], [-14.14, 0.0, 17.68], [-11.78, 1.36, 19.69], [-14.14, 2.72, 20.59], [-11.78, 1.36, 22.59], [-14.14, 2.72, 23.49], [-14.09, 0.05, 25.54], [-11.61, 1.59, 27.8], [-16.35, 3.62, 29.04], [-7.07, 1.36, 7.21], [-9.43, 2.72, 7.77], [-9.42, 0.0, 9.87], [-7.07, 1.36, 11.87], [-9.43, 2.72, 12.76], [-7.07, 1.36, 14.77], [-9.43, 2.72, 15.66], [-9.43, 0.0, 17.68], [-7.07, 1.36, 19.69], [-9.43, 2.72, 20.59], [-7.07, 1.36, 22.59], [-9.43, 2.72, 23.49], [-9.4, 0.08, 25.62], [-6.98, 1.39, 27.65], [-9.48, 3.23, 28.76], [-9.43, 5.45, 7.21], [-11.79, -1.36, 7.77], [-11.78, 4.08, 9.87], [-9.43, 5.44, 11.87], [-11.78, -1.36, 12.76], [-9.43, 5.44, 14.77], [-11.78, -1.36, 15.66], [-11.78, 4.08, 17.68], [-9.43, 5.44, 19.69], [-11.78, -1.36, 20.59], [-9.43, 5.44, 22.59], [-11.78, -1.36, 23.49], [-11.74, 4.19, 25.65], [-9.64, -2.34, 27.85], [-12.99, -0.68, 28.98], [-2.36, 1.36, 7.21], [-4.72, 2.72, 7.77], [-4.71, 0.0, 9.87], [-2.36, 1.36, 11.87], [-4.71, 2.72, 12.76], [-2.36, 1.36, 14.77], [-4.71, 2.72, 15.66], [-4.71, 0.0, 17.68], [-2.36, 1.36, 19.69], [-4.71, 2.72, 20.59], [-2.36, 1.36, 22.59], [-4.71, 2.72, 23.49], [-4.8, -0.02, 25.4], [-2.24, 1.22, 27.14], [-4.38, 2.59, 28.21], [-4.72, 5.45, 7.21], [-7.07, -1.36, 7.77], [-7.07, 4.08, 9.87], [-4.71, 5.44, 11.87], [-7.07, -1.36, 12.76], [-4.71, 5.44, 14.77], [-7.07, -1.36, 15.66], [-7.07, 4.08, 17.68], [-4.71, 5.44, 19.69], [-7.07, -1.36, 20.59], [-4.71, 5.44, 22.59], [-7.07, -1.36, 23.49], [-7.24, 4.07, 25.54], [-4.84, 5.27, 27.26], [-6.61, -1.14, 28.77], [-14.14, -2.72, 7.21], [-0.0, 2.72, 7.77], [-16.5, -4.08, 9.87], [-14.14, -2.72, 11.87], [0.0, 2.72, 12.76], [-14.14, -2.72, 14.77], [0.0, 2.72, 15.66], [0.0, 0.0, 17.68], [-14.14, -2.72, 19.69], [0.0, 2.72, 20.59], [-14.14, -2.72, 22.59], [0.0, 2.72, 23.49], [-16.39, 4.03, 25.36], [-14.15, -2.89, 27.75], [-0.06, 2.67, 28.15], [-0.0, 5.45, 7.21], [-2.36, 6.81, 7.77], [-2.35, 4.08, 9.87], [0.0, 5.44, 11.87], [-2.36, 6.8, 12.76], [0.0, 5.44, 14.77], [-2.36, 6.8, 15.66], [-2.36, 4.08, 17.68], [0.0, 5.44, 19.69], [-2.36, 6.8, 20.59], [0.0, 5.44, 22.59], [-2.36, 6.8, 23.49], [-2.37, 4.08, 25.36], [-0.12, 5.41, 27.45], [-2.71, 6.76, 28.12], [-16.43, 2.0, 40.82], [-1.06, 3.6, 40.69], [-16.45, -2.94, 40.12], [-2.04, -0.48, 38.97], [-1.01, 5.16, 38.53], [-2.05, 2.63, 38.19], [-16.45, -2.98, 36.9], [-1.0, 6.74, 36.53], [-3.26, 0.14, 36.13], [-2.04, 2.67, 34.88], [-0.98, 0.17, 34.51], [-2.04, 5.83, 34.13], [-3.24, 0.19, 32.86], [-0.97, 1.79, 32.46], [-16.42, 3.36, 32.08], [-2.01, 5.85, 30.93], [-0.99, 3.36, 30.56], [-2.21, 0.96, 30.13], [-6.53, 6.08, 40.82], [-7.66, 3.6, 40.69], [-6.55, 1.14, 40.12], [-8.64, -0.48, 38.97], [-7.6, 5.16, 38.53], [-8.65, 2.63, 38.19], [-6.55, 1.1, 36.9], [-7.6, -1.42, 36.53], [-9.86, 0.14, 36.13], [-8.65, 2.66, 34.86], [-7.6, 0.14, 34.48], [-8.64, 5.79, 34.11], [-9.85, 0.18, 32.81], [-7.6, 1.72, 32.45], [-6.59, -0.83, 32.01], [-8.69, 5.72, 30.76], [-7.52, 3.3, 30.52], [-8.61, 0.7, 30.07], [-3.23, 2.0, 40.82], [-4.36, -0.49, 40.69], [-3.25, 5.22, 40.12], [-5.34, 3.61, 38.97], [-4.31, 1.08, 38.53], [-5.35, 6.72, 38.19], [-3.25, 5.18, 36.9], [-4.3, 2.66, 36.53], [-6.56, 4.22, 36.13], [-5.34, 6.75, 34.87], [-4.29, 4.24, 34.49], [-5.35, 1.72, 34.12], [-6.54, 4.25, 32.86], [-4.27, 5.83, 32.47], [-3.27, 3.29, 32.07], [-5.42, 1.64, 30.85], [-4.26, -0.77, 30.46], [-5.23, 4.78, 30.16], [-13.13, -2.09, 40.82], [-14.26, 3.6, 40.69], [-13.15, 1.14, 40.12], [-15.24, -0.48, 38.97], [-14.2, -3.01, 38.53], [-15.25, 2.63, 38.19], [-13.15, 1.1, 36.9], [-14.2, -1.42, 36.53], [-16.46, 0.14, 36.13], [-15.24, 2.68, 34.88], [-14.18, 0.16, 34.51], [-15.22, -2.35, 34.12], [-16.42, 0.23, 32.87], [-14.17, 1.79, 32.46], [-13.15, -0.74, 32.1], [-15.22, -2.28, 30.81], [-14.15, 3.3, 30.49], [-15.31, 0.88, 30.13], [-9.83, 2.0, 40.82], [-10.96, -0.49, 40.69], [-9.85, 5.22, 40.12], [-11.94, 3.61, 38.97], [-10.9, 1.08, 38.53], [-11.95, -1.45, 38.19], [-9.85, 5.18, 36.9], [-10.9, 2.66, 36.53], [-13.16, 4.22, 36.13], [-11.94, -1.42, 34.86], [-10.89, 4.23, 34.49], [-11.93, 1.72, 34.12], [-13.13, 4.3, 32.8], [-10.89, -2.35, 32.43], [-9.86, 3.28, 32.05], [-11.96, 1.72, 30.73], [-10.9, -0.84, 30.53], [-11.86, 4.81, 29.99]], "largest_force_eV_per_A": 0.012}, "notes_on_the_results": {"warnings": ["The joined cell has rearranged, moving an atom of Mg in SrMg₂Sb₂ by 2.5 Å, and another search could end elsewhere."]}, "run_times": ["structure search with the learned potential PET-MAD and D3 (195 atoms): 361 s on 16 vCPUs (AMD EPYC).", "r²SCAN+rVV10 potentials and edges of a bulk crystal in our DFT code (5 atoms): 6 s on 16 vCPUs (AMD EPYC).", "HSE06 band edges of a bulk crystal in our DFT code (5 atoms): 12 s on 16 vCPUs (AMD EPYC).", "r²SCAN+rVV10 relaxation of a slab in our DFT code, 3 runs (90 to 195 atoms): 108 to 2,011 s each on 16 vCPUs (Intel Xeon).", "r²SCAN+rVV10 single point of a slab in our DFT code, 3 runs (90 to 195 atoms): 178 to 1,316 s each on 16 vCPUs (AMD EPYC, Intel Xeon)."]}